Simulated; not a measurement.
{"formula": "BaSrTi2O6", "space_group": "Fm-3m", "property": "formation and cohesive energy", "units": {"formation energy": "eV per atom", "cohesive energy": "eV per atom"}, "notes": ["These energies are for 0 K, without zero-point motion, and without spin–orbit coupling unless their method names it.", "The real crystal has Ba and Sr at random. This is an ordered cubic model of it, in which they alternate.", "A method without structure_from relaxed the crystal itself. Its time sums all of its runs on this crystal, with any search of magnetic orders. A method with structure_from starts from that ground state, whose runs its time leaves out, and so does one with relaxed_again_from, which then relaxes the crystal by its own method. Runs on elements and free atoms, which many crystals share, are mostly left out too. Machines differ, so like runs' times can differ severalfold. K-points are counted before symmetry."], "calculated": {"the local density approximation": [{"method": "LDA", "program": "our DFT code", "notes": ["Its PAW files were made for PBE, and in tests two programs' LDA formation energies typically differed by 0.01 eV per atom, and by 0.02 in oxides."], "values": {"formation energy": -3.518}, "vCPU_hours": 0.044, "longest_run": "Our DFT code, LDA relaxation (10 atoms, 4×4×4 k-mesh, 5 steps): 6 s on 4 vCPUs (Intel Xeon)"}], "GGAs": [{"method": "BLYP", "program": "our DFT code", "values": {"formation energy": -3.217}, "vCPU_hours": 0.044, "longest_run": "Our DFT code, BLYP single point (10 atoms, 7×7×7 k-mesh): 6 s on 4 vCPUs (Intel Xeon)"}, {"method": "PBE", "program": "VASP 6.6.1", "values": {"formation energy": -3.112}}, {"method": "PBE", "program": "our DFT code", "values": {"formation energy": -3.108}, "vCPU_hours": 0.044, "longest_run": "Our DFT code, PBE relaxation (10 atoms, 4×4×4 k-mesh, 5 steps): 6 s on 4 vCPUs (Intel Xeon)"}, {"method": "PBEsol", "program": "our DFT code", "values": {"formation energy": -3.229}, "vCPU_hours": 0.046, "longest_run": "Our DFT code, PBEsol single point (10 atoms, 4×4×4 k-mesh, spin-polarised): 6 s on 4 vCPUs (Intel Xeon)"}, {"method": "PBEsol", "program": "VASP 6.6.1", "values": {"formation energy": -3.237}}, {"method": "revPBE", "program": "our DFT code", "values": {"formation energy": -2.93}, "vCPU_hours": 0.047, "longest_run": "Our DFT code, revPBE single point with band energies (10 atoms, 4×4×4 k-mesh, bands at 32 k-points): 7 s on 4 vCPUs (Intel Xeon)", "notes_on_the_results": {"notes": ["Its formation energy is from bcc Ba (space group Im-3m), fcc Sr (space group Fm-3m, ferromagnetic in revPBE, unlike the real metal), hcp Ti (space group P6_3/mmc) and O₂ molecules."]}}, {"method": "RPBE", "program": "our DFT code", "values": {"formation energy": -2.908}, "vCPU_hours": 0.049, "longest_run": "Our DFT code, RPBE single point with band energies (10 atoms, 4×4×4 k-mesh, bands at 32 k-points): 8 s on 4 vCPUs (Intel Xeon)", "notes_on_the_results": {"notes": ["Its formation energy is from bcc Ba (space group Im-3m), fcc Sr (space group Fm-3m, ferromagnetic in RPBE, unlike the real metal), hcp Ti (space group P6_3/mmc) and O₂ molecules."]}}], "GGAs with dispersion forces": [{"method": "BEEF-vdW", "program": "VASP 6.6.1", "values": {"formation energy": -3.155}}, {"method": "optB86b-vdW", "program": "VASP 6.6.1", "values": {"formation energy": -3.367}}, {"method": "optB88-vdW", "program": "VASP 6.6.1", "values": {"formation energy": -3.449}}, {"method": "PBE+D3", "program": "our DFT code", "values": {"formation energy": -3.201}, "vCPU_hours": 0.047, "longest_run": "Our DFT code, PBE+D3 single point (10 atoms, 7×7×7 k-mesh): 6 s on 4 vCPUs (Intel Xeon)"}, {"method": "rev-vdW-DF2", "program": "VASP 6.6.1", "values": {"formation energy": -3.346}}, {"method": "revPBE+D3", "program": "our DFT code", "values": {"formation energy": -3.107}, "vCPU_hours": 0.047, "longest_run": "Our DFT code, revPBE+D3 single point (10 atoms, 4×4×4 k-mesh, spin-polarised): 6 s on 4 vCPUs (Intel Xeon)"}, {"method": "rVV10", "program": "VASP 6.6.1", "values": {"formation energy": -3.358}}, {"method": "vdW-DF-cx", "program": "VASP 6.6.1", "values": {"formation energy": -3.318}}, {"method": "vdW-DF2", "program": "VASP 6.6.1", "values": {"formation energy": -3.453}}, {"method": "vdW-DF3-opt2", "program": "VASP 6.6.1", "values": {"formation energy": -3.386}}], "meta-GGAs": [{"method": "LAK", "program": "VASP 6.6.1", "values": {"formation energy": -3.415}, "notes_on_the_results": {"notes": ["Its formation energy is from bcc Ba (space group Im-3m), fcc Sr (space group Fm-3m), ω-Ti (space group P6/mmm, ferrimagnetic in LAK, unlike the real metal; LAK puts this form 16 meV per atom lower than hcp Ti) and O₂ molecules."]}}, {"method": "MS2", "program": "VASP 6.6.1", "values": {"formation energy": -3.26}}, {"method": "revTPSS", "program": "VASP 6.6.1", "notes": ["In our tests this functional took one or more elements, which it isn't run on, to energies that seem too low by over 0.1 eV per atom. A compound could do the same."], "values": {"formation energy": -3.203}}, {"method": "r²SCAN", "program": "our DFT code", "values": {"formation energy": -3.419, "cohesive energy": 6.44}, "vCPU_hours": 0.048, "longest_run": "Our DFT code, r²SCAN single point (10 atoms, 4×4×4 k-mesh, spin-polarised): 6 s on 4 vCPUs (Intel Xeon)", "notes_on_the_results": {"notes": ["Its formation energy is from bcc Ba (space group Im-3m), fcc Sr (space group Fm-3m, ferromagnetic in r²SCAN, unlike the real metal; the moments lower it by about 8 meV per atom), ω-Ti (space group P6/mmm, lower in r²SCAN than its usual form) and O₂ molecules."]}}, {"method": "r²SCAN", "program": "VASP 6.6.1", "values": {"formation energy": -3.431, "cohesive energy": 6.43}, "notes_on_the_results": {"notes": ["Its formation energy is from bcc Ba (space group Im-3m), fcc Sr (space group Fm-3m, ferromagnetic in r²SCAN, unlike the real metal; the moments lower it by about 8 meV per atom), ω-Ti (space group P6/mmm, lower in r²SCAN than its usual form) and O₂ molecules."]}}, {"method": "r²SCAN", "program": "ABINIT 10.8.3", "notes": ["With this program's PAW files, the formation energies of some oxides, nitrides and fluorides lay 0.04 to 0.07 eV per atom from another program's in tests."], "values": {"formation energy": -3.395}, "notes_on_the_results": {"notes": ["Its formation energy is from bcc Ba (space group Im-3m), fcc Sr (space group Fm-3m, ferromagnetic in r²SCAN, unlike the real metal; the moments lower it by about 8 meV per atom), ω-Ti (space group P6/mmm, lower in r²SCAN than its usual form) and O₂ molecules."]}}, {"method": "r²SCAN+D3", "program": "our DFT code", "values": {"formation energy": -3.469}, "vCPU_hours": 0.051, "longest_run": "Our DFT code, r²SCAN+D3 relaxation (10 atoms, 4×4×4 k-mesh, 5 steps): 7 s on 4 vCPUs (Intel Xeon)", "notes_on_the_results": {"notes": ["Its formation energy is from bcc Ba (space group Im-3m), fcc Sr (space group Fm-3m, ferromagnetic in r²SCAN+D3, unlike the real metal; the moments lower it by about 8 meV per atom), ω-Ti (space group P6/mmm; r²SCAN+D3 puts this form 22 meV per atom lower than hcp Ti) and O₂ molecules."]}}, {"method": "r²SCAN+D4", "program": "our DFT code", "values": {"formation energy": -3.474}, "vCPU_hours": 0.051, "longest_run": "Our DFT code, r²SCAN+D4 single point (10 atoms, 4×4×4 k-mesh, spin-polarised): 7 s on 4 vCPUs (Intel Xeon)", "notes_on_the_results": {"notes": ["Its formation energy is from bcc Ba (space group Im-3m), fcc Sr (space group Fm-3m, ferromagnetic in r²SCAN+D4, unlike the real metal; the moments lower it by about 8 meV per atom), ω-Ti (space group P6/mmm; r²SCAN+D4 puts this form 18 meV per atom lower than hcp Ti) and O₂ molecules."]}}, {"method": "r²SCAN+rVV10", "program": "our DFT code", "values": {"formation energy": -3.497, "cohesive energy": 6.61}, "vCPU_hours": 0.053, "longest_run": "Our DFT code, r²SCAN+rVV10 single point with band energies (10 atoms, 4×4×4 k-mesh, bands at 32 k-points): 9 s on 4 vCPUs (Intel Xeon)", "notes_on_the_results": {"notes": ["Its formation energy is from bcc Ba (space group Im-3m), fcc Sr (space group Fm-3m, ferromagnetic in r²SCAN+rVV10, unlike the real metal; the moments lower it by about 8 meV per atom), ω-Ti (space group P6/mmm, lower in r²SCAN+rVV10 than its usual form) and O₂ molecules."]}}, {"method": "SCAN", "program": "VASP 6.6.1", "values": {"formation energy": -3.458}, "notes_on_the_results": {"notes": ["Its formation energy is from bcc Ba (space group Im-3m), fcc Sr (space group Fm-3m, ferromagnetic in SCAN, unlike the real metal), ω-Ti (space group P6/mmm, ferrimagnetic in SCAN, unlike the real metal; SCAN puts this form 27 meV per atom lower than hcp Ti) and O₂ molecules."]}}], "hybrid functionals": [{"method": "B3LYP", "program": "our DFT code", "values": {}, "vCPU_hours": 0.21, "longest_run": "Our DFT code, B3LYP relaxation (10 atoms, 4×4×4 k-mesh, 5 steps): 25 s on 16 vCPUs (Intel Xeon)"}, {"method": "HSE06", "program": "our DFT code", "values": {"formation energy": -3.238}, "vCPU_hours": 0.16, "longest_run": "Our DFT code, HSE06 relaxation (10 atoms, 4×4×4 k-mesh, 5 steps): 15 s on 16 vCPUs (AMD EPYC)", "notes_on_the_results": {"notes": ["Its formation energy is from bcc Ba (space group Im-3m), fcc Sr (space group Fm-3m, ferromagnetic in the lowest state that our search found in HSE06, unlike the real metal; the moments lower it by about 5 meV per atom), ω-Ti (space group P6/mmm, ferrimagnetic in the lowest state that our search found in HSE06, unlike the real metal; HSE06 puts this form 38 meV per atom lower than hcp Ti) and O₂ molecules."]}}, {"method": "HSE06", "program": "VASP 6.6.1", "values": {"formation energy": -3.243}, "notes_on_the_results": {"notes": ["Its formation energy is from bcc Ba (space group Im-3m), fcc Sr (space group Fm-3m), ω-Ti (space group P6/mmm, antiferromagnetic in the lowest state that our search found in HSE06, unlike the real metal; HSE06 puts this form 54 meV per atom lower than hcp Ti) and O₂ molecules."]}}, {"method": "HSE06+D3", "program": "our DFT code", "values": {"formation energy": -3.36}, "vCPU_hours": 0.16, "longest_run": "Our DFT code, HSE06+D3 relaxation (10 atoms, 4×4×4 k-mesh, 4 steps): 15 s on 16 vCPUs (AMD EPYC)", "notes_on_the_results": {"notes": ["Its formation energy is from bcc Ba (space group Im-3m), fcc Sr (space group Fm-3m, ferromagnetic in the lowest state that our search found in HSE06+D3, unlike the real metal; the moments lower it by about 5 meV per atom), ω-Ti (space group P6/mmm, ferrimagnetic in the lowest state that our search found in HSE06+D3, unlike the real metal; HSE06+D3 puts this form 37 meV per atom lower than hcp Ti) and O₂ molecules."]}}, {"method": "HSEsol", "program": "our DFT code", "values": {"formation energy": -3.359}, "vCPU_hours": 0.2, "longest_run": "Our DFT code, HSEsol relaxation (10 atoms, 4×4×4 k-mesh, 4 steps): 24 s on 16 vCPUs (AMD EPYC)", "notes_on_the_results": {"notes": ["Its formation energy is from bcc Ba (space group Im-3m), fcc Sr (space group Fm-3m, ferromagnetic in the lowest state that our search found in HSEsol, unlike the real metal), ω-Ti (space group P6/mmm, ferrimagnetic in the lowest state that our search found in HSEsol, unlike the real metal; HSEsol puts this form 27 meV per atom lower than hcp Ti) and O₂ molecules."]}}, {"method": "PBE0", "program": "our DFT code", "values": {}, "vCPU_hours": 0.19, "longest_run": "Our DFT code, PBE0 relaxation (10 atoms, 4×4×4 k-mesh, 4 steps): 21 s on 16 vCPUs (AMD EPYC)"}, {"method": "r²SCAN0", "program": "our DFT code", "values": {}, "vCPU_hours": 0.16, "longest_run": "Our DFT code, r²SCAN0 relaxation (10 atoms, 4×4×4 k-mesh, 5 steps): 17 s on 16 vCPUs (AMD EPYC)", "notes_on_the_results": {"notes": ["Its formation energy is from bcc Ba (space group Im-3m), fcc Sr (space group Fm-3m, ferromagnetic in the lowest state that our search found in r²SCAN0, unlike the real metal), ω-Ti (space group P6/mmm; r²SCAN0 puts this form 25 meV per atom lower than hcp Ti) and O₂ molecules."]}}, {"method": "r²SCANh", "program": "our DFT code", "values": {}, "vCPU_hours": 0.16, "longest_run": "Our DFT code, r²SCANh relaxation (10 atoms, 4×4×4 k-mesh, 4 steps): 14 s on 16 vCPUs (AMD EPYC)", "notes_on_the_results": {"notes": ["Its formation energy is from bcc Ba (space group Im-3m), fcc Sr (space group Fm-3m, ferromagnetic in the lowest state that our search found in r²SCANh, unlike the real metal; the moments lower it by about 15 meV per atom), hcp Ti (space group P6_3/mmc) and O₂ molecules."]}}]}, "without_a_value": [{"methods": ["AM05 in VASP"], "why": "It ran, and gave no value of this that we count. Its report says: Elemental O couldn't be calculated in AM05, so there is no formation energy."}, {"methods": ["r²SCAN-L in VASP"], "why": "Our set-up doesn't run it."}, {"methods": ["OFR2 in VASP"], "why": "Our set-up doesn't run it."}], "notes_on_the_results": {"notes": ["The starting structure is a guess, made by putting Sr on some of the Ba sites of a supercell of BaTiO3, with 10 atoms in the primitive cell."]}}